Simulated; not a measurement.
{"material": "P4₂/mnm SnO₂(110) on P4₂/mbc PdSe(110)", "family": "junctions of semiconductors and insulators", "design": {"substrate": "PdSe", "film": "SnO2", "fit": 1}, "method": "One abrupt interface between two stoichiometric slabs in vacuum, at 0 K, with the film strained to the substrate. Indices are on the axes of each space group's standard setting. Each crystal was relaxed beforehand in r²SCAN+rVV10 in VASP. The learned potential PET-MAD ranked its faces and endings, and with D3 chose the arrangement, and but for magnetic metals and some other magnets set the film's thinning and inner displacements and each slab's far face, which DFT holds as they are. r²SCAN+rVV10 in our DFT code (PAW, 480 eV, dipole correction) relaxed up to 6 Å on each side of the interface, and the same atoms of each slab alone, for up to three pairs of endings. The values are those of the pair with the highest work of separation less the cost of its two cuts, which is the potential's less what the bare slabs gain in DFT. That pair's bare substrate is then looked up in a table, made once beforehand, of the slabs that this library's calculations relaxed for the same cut of that face. The lowest in the same cell and on the same k-mesh is taken, unless one on another mesh, or in a smaller cell that tiles this one, is clearly lower. Any with more paired anions is passed over. The table's slab is run as it stands, in this cell and on this k-mesh, and here it's 0.23 J/m² lower than the search's own. So the work of separation, the substrate's bare levels and the dipole are that slab's. The bare film is the search's own, and may not be its lowest. The film is then joined to that slab again, as it is wherever under 0.5 J/m² of work is left. On that build the new cell ends 0.15 J/m² below the first, so it's reported, and its positions from the learned potential are that placing's. The single points of both bare slabs are then that build's too, as are the bulk runs that line the slabs up. HSE06's edges are from an earlier build, and keep the places that they have there against the middle of r²SCAN+rVV10's gap. Band edges are those of the unstrained bulk crystals in HSE06, plus any spin–orbit shift, lined up by the atoms' potentials in each slab's middle, and followed to the interface along any field there. The spin–orbit shifts of PdSe and SnO₂ are from r²SCAN in VASP. A bare slab's levels follow its field only until a band edge reaches the Fermi level, but the dipole follows it all the way, as the joined cell's levels do.", "check_against_measurements": {"summary": "The valence offsets were compared with published measurements on 103 pairs, whatever face was measured, and the conduction offsets on 40, many of them derived from measured gaps. They were 0.91 and 0.93 eV off (root mean square). Half of the valence offsets were within 0.38 eV, but 19 missed by over 1 eV, and the worst by 3.9 eV. Sorted afterwards, those with a face that is said to be made neutral by a partly filled plane, or with a warning of a field, did no better than predicting no change, and those with a gap of over 6 eV were about 1.2 eV off. The work and the dipole are unchecked. About a fifth of the library was added after this comparison: most of its magnets, ordered alloys and semimetals, every crystal of over 24 atoms, and those with Pr, Nd or a noble gas.", "properties": {"valence offset": {"bar": "missed, with a mean error in a change of 0.92 eV, against a bar of 0.35 and 1.76 for predicting no change", "least_change_taken_as_resolved": "0.95 eV"}, "conduction offset": {"bar": "missed, with a mean error in a change of 0.70 eV, against a bar of 0.35 and 1.42 for predicting no change", "least_change_taken_as_resolved": "0.95 eV"}}}, "warnings": ["Only those faces of PdSe that have small cells were tried, so it may have one of lower energy.", "Nothing tests how far the two crystals would react in time, or whether this interface could be grown. Other faces, endings or oxygen contents can give very different values."], "caution": "Some of these results are doubtful; see the notes after them.", "substrate": {"formula": "PdSe", "space_group": "P4_2/mbc", "lattice_lengths_A": [11.649, 11.649, 7.026], "face": "(110)", "cells_in_the_ending": 1, "outer_planes_before_relaxing": "Se₄, Pd₂ at 1.3 Å, Pd₂ at 1.6 Å, Pd₂ at 2.0 Å", "on_the_relaxed_bare_face": "each element's outermost atom lies at a depth of 0.0 Å for Se and 1.3 Å for Pd", "hse06_gap_eV": 0.89, "r2scan_rvv10_gap_without_spin_orbit_coupling_eV": 0.36, "spin_orbit_coupling_included": true, "bare_ionisation_energy_eV": 6.23, "bare_electron_affinity_eV": 5.34}, "film": {"formula": "SnO2", "space_group": "P4_2/mnm", "lattice_lengths_A": [4.752, 4.752, 3.205], "face": "(110)", "cells_in_the_ending": 1, "outer_planes_before_relaxing": "O, Sn₂O₂ at 1.3 Å, O at 2.6 Å", "on_the_relaxed_bare_face": "each element's outermost atom lies at a depth of 0.0 Å for O and 1.1 Å for Sn", "note": "The lattice lengths are the unstrained crystal's, and the bare levels the strained film's.", "hse06_gap_eV": 2.85, "r2scan_rvv10_gap_without_spin_orbit_coupling_eV": 1.76, "spin_orbit_coupling_included": true, "bare_ionisation_energy_eV": 8.82, "bare_electron_affinity_eV": 5.96}, "fit": "5 cells of SnO₂(110) on 1 of PdSe(110), with [1-10] along [001], in 115.7 Å² and 324 atoms; the film is strained by +4.5% and +2.8% in the plane and −1.0% along its normal", "values": {"valence_offset_eV": -1.97, "conduction_offset_eV": -0.0, "work_of_separation_J_per_m2": 0.5, "shortest_distance_across_A": 1.87, "interface_dipole_eV": 0.54, "alignment": "between types I and II, as the two conduction edges are nearly level"}, "standard_errors": {}, "definitions": {"valence_offset_eV": "The film's valence edge less the substrate's.", "conduction_offset_eV": "The film's conduction edge less the substrate's.", "work_of_separation_J_per_m2": "The energy to part the interface into two relaxed slabs, with the film still strained.", "shortest_distance_across_A": "The shortest distance between an atom of the substrate and one of the film.", "interface_dipole_eV": "How far joining raises the film's levels against the substrate's, from where a common vacuum level puts them."}, "search": ["the learned potential PET-MAD, with D3's dispersion, relaxed 32 placings, and has a work of separation of 0.47 J/m² for the first joined cell, against its own bare slabs", "PdSe ends, before relaxing and in one cell of its face, in Se₄, Pd₂ at 1.3 Å, Pd₂ at 1.6 Å, Pd₂ at 2.0 Å", "SnO₂ ends, before relaxing and in one cell of its face, in O, Sn₂O₂ at 1.3 Å, O at 2.6 Å"], "other_endings": [], "bonding": "shortest distance across 1.87 Å (O–Se, the film's atom first); contacts within 1.17 times their covalent radii and 0.7 Å of both atoms' shortest: O–Se 1.7 per nm² at 1.87–1.88 Å, Sn–Se 1.7 per nm² at 2.84–2.85 Å", "structure": {"cell_A": [[7.026, 0.0, 0.0], [0.0, 16.474, 0.0], [0.0, 0.0, 60.48]], "symbols": "Se Se Se Se Pd Pd Pd Pd Pd Pd Pd Pd Se Se Se Se Se Se Pd Pd Pd Pd Pd Pd Se Se Se Se Pd Pd Se Se Se Se Se Se Pd Pd Pd Pd Pd Pd Pd Pd Se Se Se Se Se Se Se Se Pd Pd Pd Pd Pd Pd Pd Pd Se Se Se Se Se Se Pd Pd Pd Pd Pd Pd Se Se Se Se Pd Pd Se Se Se Se Se Se Pd Pd Pd Pd Pd Pd Pd Pd Se Se Se Se Se Se Se Se Pd Pd Pd Pd Pd Pd Pd Pd Se Se Se Se Se Se Pd Pd Pd Pd Pd Pd Se Se Se Se Pd Pd Se Se Se Se Se Se Pd Pd Pd Pd Pd Pd Pd Pd Se Se Se Se O Sn Sn O O O O Sn Sn O O O O Sn Sn O O O O Sn Sn O O O O Sn Sn O O O O Sn Sn O O O O Sn Sn O O O O Sn Sn O O O O Sn Sn O O O O Sn Sn O O O O Sn Sn O O O O Sn Sn O O O O Sn Sn O O O O Sn Sn O O O O Sn Sn O O O O Sn Sn O O O O Sn Sn O O O O Sn Sn O O O O Sn Sn O O O O Sn Sn O O O O Sn Sn O O O O Sn Sn O O O O Sn Sn O O O O Sn Sn O O O O Sn Sn O O O O Sn Sn O O O O Sn Sn O O O O Sn Sn O O O O Sn Sn O O O O Sn Sn O O O", "substrate_atoms": 144, "positions_from_the_learned_potential_A": [[5.35, 5.36, 6.74], [1.64, 5.36, 6.74], [1.83, 2.92, 6.72], [5.17, 2.92, 6.72], [3.49, 6.33, 8.07], [7.01, 1.94, 8.04], [3.5, 3.44, 8.45], [7.01, 4.82, 8.47], [7.0, 9.51, 9.71], [3.51, 15.45, 9.92], [1.29, 12.09, 9.82], [5.65, 12.08, 9.79], [1.89, 7.66, 9.58], [5.1, 7.66, 9.58], [1.6, 0.62, 9.6], [5.42, 0.61, 9.6], [5.25, 4.12, 9.98], [1.75, 4.12, 9.98], [0.0, 15.51, 10.56], [3.5, 9.2, 10.58], [1.77, 6.02, 11.47], [5.26, 2.23, 11.48], [1.75, 2.23, 11.48], [5.24, 6.02, 11.47], [1.79, 10.62, 11.55], [5.24, 14.0, 11.26], [1.79, 14.01, 11.26], [5.23, 10.61, 11.54], [7.02, 9.28, 12.41], [3.51, 15.28, 12.58], [1.76, 4.12, 13.06], [5.27, 4.12, 13.06], [5.09, 0.55, 13.22], [1.93, 0.55, 13.22], [5.44, 7.68, 13.22], [1.58, 7.68, 13.22], [5.27, 12.36, 13.33], [1.76, 12.36, 13.33], [0.0, 15.78, 14.14], [3.51, 8.94, 14.14], [3.51, 4.85, 14.55], [0.0, 3.38, 14.55], [3.51, 1.44, 14.89], [0.0, 6.8, 14.89], [5.44, 14.11, 15.03], [1.58, 14.11, 15.03], [1.93, 10.6, 15.03], [5.09, 10.6, 15.03], [1.58, 2.36, 16.14], [5.44, 2.36, 16.14], [5.09, 5.87, 16.14], [1.93, 5.87, 16.14], [3.51, 15.03, 16.28], [0.0, 9.68, 16.28], [3.51, 11.62, 16.62], [0.0, 13.09, 16.62], [0.0, 0.7, 17.03], [3.51, 7.54, 17.03], [1.76, 4.12, 17.85], [5.27, 4.12, 17.85], [1.93, 15.92, 17.95], [5.09, 15.92, 17.95], [1.58, 8.79, 17.95], [5.44, 8.79, 17.95], [5.27, 12.36, 18.11], [1.76, 12.36, 18.11], [0.0, 7.2, 18.97], [3.51, 1.04, 18.97], [1.76, 14.21, 19.7], [5.27, 10.5, 19.7], [1.76, 10.5, 19.7], [5.27, 14.21, 19.7], [1.76, 2.53, 19.7], [5.27, 5.71, 19.7], [1.76, 5.71, 19.7], [5.27, 2.53, 19.7], [0.0, 1.04, 20.44], [3.51, 7.2, 20.44], [1.76, 12.36, 21.29], [5.27, 12.36, 21.29], [5.09, 8.79, 21.46], [1.93, 8.79, 21.46], [5.44, 15.92, 21.46], [1.58, 15.92, 21.46], [5.27, 4.12, 21.56], [1.76, 4.12, 21.56], [0.0, 7.54, 22.38], [3.51, 0.7, 22.38], [3.51, 13.09, 22.78], [0.0, 11.62, 22.78], [3.51, 9.68, 23.12], [0.0, 15.03, 23.12], [5.44, 5.87, 23.27], [1.58, 5.87, 23.27], [1.93, 2.36, 23.27], [5.09, 2.36, 23.27], [1.58, 10.6, 24.38], [5.44, 10.6, 24.38], [5.09, 14.11, 24.38], [1.93, 14.11, 24.38], [3.51, 6.8, 24.52], [0.0, 1.44, 24.52], [3.51, 3.38, 24.86], [0.0, 4.85, 24.86], [0.0, 8.94, 25.26], [3.51, 15.78, 25.26], [1.76, 12.36, 26.08], [5.27, 12.36, 26.08], [1.93, 7.68, 26.19], [5.09, 7.68, 26.19], [1.58, 0.55, 26.19], [5.44, 0.55, 26.19], [5.27, 4.12, 26.35], [1.76, 4.12, 26.35], [0.0, 15.54, 27.2], [3.51, 9.17, 27.2], [1.77, 5.99, 27.94], [5.29, 2.25, 27.94], [1.74, 2.25, 27.94], [5.26, 5.99, 27.94], [1.8, 10.73, 27.98], [5.32, 13.98, 27.98], [1.71, 13.98, 27.98], [5.22, 10.73, 27.98], [0.0, 9.38, 28.94], [3.52, 15.33, 28.94], [1.76, 4.12, 29.53], [5.27, 4.12, 29.53], [5.14, 0.54, 29.71], [1.9, 0.55, 29.71], [5.41, 7.69, 29.71], [1.63, 7.69, 29.71], [3.51, 12.34, 28.67], [0.0, 12.38, 28.67], [0.0, 0.92, 31.26], [3.52, 7.32, 31.26], [3.52, 4.58, 31.18], [0.0, 3.66, 31.18], [3.52, 1.68, 31.18], [0.0, 6.56, 31.18], [1.58, 2.26, 32.55], [5.46, 2.26, 32.55], [5.09, 5.97, 32.55], [1.94, 5.97, 32.55], [5.05, 5.77, 53.76], [1.54, 5.77, 52.39], [5.05, 7.41, 52.62], [0.26, 7.41, 52.62], [2.82, 7.41, 52.61], [5.05, 5.76, 51.2], [1.54, 5.76, 50.39], [5.05, 5.76, 49.16], [1.54, 7.41, 49.09], [3.68, 7.41, 49.12], [6.42, 7.41, 49.12], [1.54, 5.76, 47.86], [5.05, 5.76, 47.09], [1.54, 5.77, 45.81], [5.06, 7.41, 45.81], [0.19, 7.4, 45.81], [2.9, 7.42, 45.81], [5.06, 5.76, 44.53], [1.54, 5.76, 43.76], [5.06, 5.77, 42.48], [1.54, 7.41, 42.48], [3.7, 7.4, 42.48], [6.41, 7.42, 42.48], [1.54, 5.76, 41.2], [5.05, 5.76, 40.43], [1.54, 5.76, 39.13], [5.05, 7.41, 39.2], [0.17, 7.41, 39.17], [2.91, 7.41, 39.17], [5.05, 5.76, 37.9], [1.54, 5.76, 37.1], [5.05, 5.77, 35.91], [1.54, 7.41, 35.68], [3.77, 7.41, 35.69], [6.34, 7.41, 35.69], [1.54, 5.77, 34.54], [5.05, 9.06, 53.76], [1.54, 9.06, 52.39], [5.05, 10.71, 52.62], [0.26, 10.71, 52.62], [2.82, 10.71, 52.61], [5.05, 9.06, 51.2], [1.54, 9.06, 50.39], [5.05, 9.06, 49.16], [1.54, 10.71, 49.09], [3.68, 10.71, 49.12], [6.42, 10.71, 49.12], [1.54, 9.06, 47.86], [5.05, 9.06, 47.09], [1.54, 9.06, 45.81], [5.06, 10.71, 45.81], [0.19, 10.7, 45.81], [2.9, 10.72, 45.81], [5.06, 9.06, 44.53], [1.54, 9.06, 43.76], [5.06, 9.06, 42.48], [1.54, 10.71, 42.48], [3.7, 10.7, 42.48], [6.41, 10.72, 42.48], [1.54, 9.06, 41.2], [5.05, 9.06, 40.43], [1.54, 9.06, 39.13], [5.05, 10.71, 39.2], [0.17, 10.71, 39.17], [2.91, 10.71, 39.17], [5.05, 9.06, 37.9], [1.54, 9.06, 37.1], [5.05, 9.06, 35.91], [1.54, 10.71, 35.68], [3.77, 10.71, 35.69], [6.34, 10.71, 35.69], [1.54, 9.06, 34.54], [5.05, 12.35, 53.76], [1.54, 12.36, 52.39], [5.05, 14.0, 52.62], [0.26, 14.0, 52.62], [2.82, 14.0, 52.61], [5.05, 12.35, 51.2], [1.54, 12.35, 50.39], [5.05, 12.35, 49.16], [1.54, 14.0, 49.09], [3.68, 14.0, 49.12], [6.42, 14.0, 49.12], [1.54, 12.35, 47.86], [5.05, 12.35, 47.09], [1.54, 12.35, 45.81], [5.06, 14.0, 45.81], [0.19, 13.99, 45.81], [2.9, 14.01, 45.81], [5.06, 12.35, 44.53], [1.54, 12.35, 43.76], [5.06, 12.35, 42.48], [1.54, 14.0, 42.48], [3.7, 13.99, 42.48], [6.41, 14.01, 42.48], [1.54, 12.35, 41.2], [5.05, 12.35, 40.43], [1.54, 12.35, 39.13], [5.05, 14.0, 39.2], [0.17, 14.0, 39.17], [2.91, 14.0, 39.17], [5.05, 12.35, 37.9], [1.54, 12.35, 37.1], [5.05, 12.35, 35.91], [1.54, 14.0, 35.68], [3.77, 14.0, 35.69], [6.34, 14.0, 35.69], [1.54, 12.35, 34.54], [5.05, 15.65, 53.76], [1.54, 15.65, 52.39], [5.05, 0.82, 52.62], [0.26, 0.82, 52.62], [2.82, 0.82, 52.61], [5.05, 15.65, 51.2], [1.54, 15.65, 50.39], [5.05, 15.65, 49.16], [1.54, 0.82, 49.09], [3.68, 0.82, 49.12], [6.42, 0.82, 49.12], [1.54, 15.65, 47.86], [5.05, 15.65, 47.09], [1.54, 15.65, 45.81], [5.06, 0.82, 45.81], [0.19, 0.82, 45.81], [2.9, 0.83, 45.81], [5.06, 15.65, 44.53], [1.54, 15.65, 43.76], [5.06, 15.65, 42.48], [1.54, 0.82, 42.48], [3.7, 0.82, 42.48], [6.41, 0.83, 42.48], [1.54, 15.65, 41.2], [5.05, 15.65, 40.43], [1.54, 15.65, 39.13], [5.05, 0.82, 39.2], [0.17, 0.82, 39.17], [2.91, 0.82, 39.17], [5.05, 15.65, 37.9], [1.54, 15.65, 37.1], [5.05, 15.65, 35.91], [1.54, 0.82, 35.68], [3.77, 0.82, 35.69], [6.34, 0.82, 35.69], [1.54, 15.65, 34.54], [5.05, 2.47, 53.76], [1.54, 2.47, 52.39], [5.05, 4.12, 52.62], [0.26, 4.12, 52.62], [2.82, 4.12, 52.61], [5.05, 2.47, 51.2], [1.54, 2.47, 50.39], [5.05, 2.47, 49.16], [1.54, 4.12, 49.09], [3.68, 4.12, 49.12], [6.42, 4.12, 49.12], [1.54, 2.47, 47.86], [5.05, 2.47, 47.09], [1.54, 2.47, 45.81], [5.06, 4.12, 45.81], [0.19, 4.11, 45.81], [2.9, 4.13, 45.81], [5.06, 2.47, 44.53], [1.54, 2.47, 43.76], [5.06, 2.47, 42.48], [1.54, 4.12, 42.48], [3.7, 4.11, 42.48], [6.41, 4.13, 42.48], [1.54, 2.47, 41.2], [5.05, 2.47, 40.43], [1.54, 2.47, 39.13], [5.05, 4.12, 39.2], [0.17, 4.12, 39.17], [2.91, 4.12, 39.17], [5.05, 2.47, 37.9], [1.54, 2.47, 37.1], [5.05, 2.47, 35.91], [1.54, 4.12, 35.68], [3.77, 4.12, 35.69], [6.34, 4.12, 35.69], [1.54, 2.47, 34.54]], "relaxed_positions_A": [[5.35, 5.36, 6.74], [1.64, 5.36, 6.74], [1.83, 2.92, 6.72], [5.17, 2.92, 6.72], [3.49, 6.33, 8.07], [7.01, 1.94, 8.04], [3.5, 3.44, 8.45], [7.01, 4.82, 8.47], [7.0, 9.51, 9.71], [3.51, 15.45, 9.92], [1.29, 12.09, 9.82], [5.65, 12.08, 9.79], [1.89, 7.66, 9.58], [5.1, 7.66, 9.58], [1.6, 0.62, 9.6], [5.42, 0.61, 9.6], [5.25, 4.12, 9.98], [1.75, 4.12, 9.98], [0.0, 15.51, 10.56], [3.5, 9.2, 10.58], [1.77, 6.02, 11.47], [5.26, 2.23, 11.48], [1.75, 2.23, 11.48], [5.24, 6.02, 11.47], [1.79, 10.62, 11.55], [5.24, 14.0, 11.26], [1.79, 14.01, 11.26], [5.23, 10.61, 11.54], [7.02, 9.28, 12.41], [3.51, 15.28, 12.58], [1.76, 4.12, 13.06], [5.27, 4.12, 13.06], [5.09, 0.55, 13.22], [1.93, 0.55, 13.22], [5.44, 7.68, 13.22], [1.58, 7.68, 13.22], [5.27, 12.36, 13.33], [1.76, 12.36, 13.33], [0.0, 15.78, 14.14], [3.51, 8.94, 14.14], [3.51, 4.85, 14.55], [0.0, 3.38, 14.55], [3.51, 1.44, 14.89], [0.0, 6.8, 14.89], [5.44, 14.11, 15.03], [1.58, 14.11, 15.03], [1.93, 10.6, 15.03], [5.09, 10.6, 15.03], [1.58, 2.36, 16.14], [5.44, 2.36, 16.14], [5.09, 5.87, 16.14], [1.93, 5.87, 16.14], [3.51, 15.03, 16.28], [0.0, 9.68, 16.28], [3.51, 11.62, 16.62], [0.0, 13.09, 16.62], [0.0, 0.7, 17.03], [3.51, 7.54, 17.03], [1.76, 4.12, 17.85], [5.27, 4.12, 17.85], [1.93, 15.92, 17.95], [5.09, 15.92, 17.95], [1.58, 8.79, 17.95], [5.44, 8.79, 17.95], [5.27, 12.36, 18.11], [1.76, 12.36, 18.11], [0.0, 7.2, 18.97], [3.51, 1.04, 18.97], [1.76, 14.21, 19.7], [5.27, 10.5, 19.7], [1.76, 10.5, 19.7], [5.27, 14.21, 19.7], [1.76, 2.53, 19.7], [5.27, 5.71, 19.7], [1.76, 5.71, 19.7], [5.27, 2.53, 19.7], [0.0, 1.04, 20.44], [3.51, 7.2, 20.44], [1.76, 12.36, 21.29], [5.27, 12.36, 21.29], [5.09, 8.79, 21.46], [1.93, 8.79, 21.46], [5.44, 15.92, 21.46], [1.58, 15.92, 21.46], [5.27, 4.12, 21.56], [1.76, 4.12, 21.56], [0.0, 7.54, 22.38], [3.51, 0.7, 22.38], [3.51, 13.09, 22.78], [0.0, 11.62, 22.78], [3.51, 9.68, 23.12], [0.0, 15.03, 23.12], [5.44, 5.87, 23.27], [1.58, 5.87, 23.27], [1.93, 2.36, 23.27], [5.09, 2.36, 23.27], [1.58, 10.6, 24.38], [5.44, 10.6, 24.38], [5.09, 14.11, 24.38], [1.93, 14.11, 24.38], [3.51, 6.8, 24.52], [0.0, 1.44, 24.52], [3.51, 3.38, 24.86], [0.0, 4.85, 24.86], [0.0, 8.94, 25.26], [3.51, 15.78, 25.26], [1.76, 12.36, 26.08], [5.27, 12.36, 26.08], [1.93, 7.68, 26.19], [5.09, 7.68, 26.19], [1.58, 0.55, 26.19], [5.44, 0.55, 26.19], [5.27, 4.12, 26.35], [1.76, 4.12, 26.35], [-0.01, 15.55, 27.21], [3.51, 9.16, 27.21], [1.76, 5.98, 27.96], [5.27, 2.25, 27.97], [1.71, 2.25, 27.96], [5.22, 5.99, 27.97], [1.79, 10.72, 27.99], [5.31, 13.98, 27.99], [1.7, 13.98, 27.98], [5.21, 10.74, 27.98], [-0.02, 9.39, 28.96], [3.49, 15.32, 28.96], [1.71, 4.11, 29.57], [5.21, 4.12, 29.56], [5.12, 0.54, 29.75], [1.85, 0.56, 29.77], [5.32, 7.72, 29.75], [1.57, 7.66, 29.77], [3.49, 12.34, 28.69], [-0.01, 12.37, 28.69], [-0.07, 0.84, 31.4], [3.48, 7.4, 31.4], [3.48, 4.55, 31.22], [-0.08, 3.68, 31.21], [3.51, 1.52, 31.31], [-0.1, 6.71, 31.3], [1.55, 2.27, 32.47], [5.36, 2.28, 32.71], [5.06, 5.97, 32.71], [1.84, 5.97, 32.47], [5.08, 5.77, 53.53], [1.57, 5.77, 52.16], [5.08, 7.41, 52.39], [0.29, 7.41, 52.39], [2.85, 7.41, 52.39], [5.09, 5.76, 50.97], [1.57, 5.76, 50.16], [5.08, 5.76, 48.94], [1.57, 7.41, 48.87], [3.72, 7.41, 48.9], [6.45, 7.41, 48.89], [1.57, 5.76, 47.63], [5.08, 5.76, 46.86], [1.58, 5.77, 45.58], [5.09, 7.41, 45.58], [0.22, 7.4, 45.58], [2.93, 7.42, 45.58], [5.09, 5.76, 44.3], [1.57, 5.76, 43.53], [5.09, 5.77, 42.25], [1.57, 7.41, 42.25], [3.73, 7.4, 42.25], [6.44, 7.42, 42.25], [1.57, 5.76, 40.98], [5.08, 5.76, 40.21], [1.57, 5.78, 38.92], [5.08, 7.4, 38.95], [0.21, 7.42, 38.92], [2.93, 7.42, 38.92], [5.09, 5.78, 37.61], [1.58, 5.84, 36.84], [5.1, 5.79, 35.55], [1.59, 7.56, 35.59], [3.77, 7.49, 35.54], [6.42, 7.49, 35.51], [1.64, 5.82, 34.33], [5.08, 9.06, 53.53], [1.57, 9.06, 52.16], [5.08, 10.71, 52.39], [0.29, 10.71, 52.39], [2.85, 10.71, 52.39], [5.09, 9.06, 50.97], [1.57, 9.06, 50.16], [5.08, 9.06, 48.94], [1.57, 10.71, 48.87], [3.72, 10.71, 48.9], [6.45, 10.71, 48.89], [1.57, 9.06, 47.63], [5.08, 9.06, 46.86], [1.58, 9.06, 45.58], [5.09, 10.71, 45.58], [0.22, 10.7, 45.58], [2.93, 10.72, 45.58], [5.09, 9.06, 44.3], [1.57, 9.06, 43.53], [5.09, 9.06, 42.25], [1.57, 10.71, 42.25], [3.73, 10.7, 42.25], [6.44, 10.72, 42.25], [1.57, 9.06, 40.98], [5.08, 9.06, 40.21], [1.57, 9.08, 38.93], [5.08, 10.71, 38.99], [0.2, 10.72, 38.96], [2.94, 10.72, 38.96], [5.09, 9.08, 37.69], [1.57, 9.16, 36.91], [5.09, 9.09, 35.7], [1.58, 10.75, 35.43], [3.8, 10.73, 35.46], [6.38, 10.73, 35.46], [1.59, 9.09, 34.3], [5.08, 12.35, 53.53], [1.57, 12.36, 52.16], [5.08, 14.0, 52.39], [0.29, 14.0, 52.39], [2.85, 14.0, 52.39], [5.09, 12.35, 50.97], [1.57, 12.35, 50.16], [5.08, 12.35, 48.94], [1.57, 14.0, 48.87], [3.72, 14.0, 48.9], [6.45, 14.0, 48.89], [1.57, 12.35, 47.63], [5.08, 12.35, 46.86], [1.58, 12.35, 45.58], [5.09, 14.0, 45.58], [0.22, 13.99, 45.58], [2.93, 14.01, 45.58], [5.09, 12.35, 44.3], [1.57, 12.35, 43.53], [5.09, 12.35, 42.25], [1.57, 14.0, 42.25], [3.73, 13.99, 42.25], [6.44, 14.01, 42.25], [1.57, 12.35, 40.98], [5.08, 12.35, 40.21], [1.57, 12.35, 38.9], [5.08, 14.0, 38.99], [0.2, 13.99, 38.96], [2.94, 13.99, 38.96], [5.09, 12.35, 37.69], [1.58, 12.35, 36.86], [5.09, 12.35, 35.69], [1.58, 13.96, 35.43], [3.8, 13.98, 35.46], [6.38, 13.98, 35.47], [1.58, 12.35, 34.26], [5.08, 15.65, 53.53], [1.57, 15.65, 52.16], [5.08, 0.82, 52.39], [0.29, 0.82, 52.39], [2.85, 0.82, 52.39], [5.09, 15.65, 50.97], [1.57, 15.65, 50.16], [5.08, 15.65, 48.94], [1.57, 0.82, 48.87], [3.72, 0.82, 48.9], [6.45, 0.82, 48.89], [1.57, 15.65, 47.63], [5.08, 15.65, 46.86], [1.58, 15.65, 45.58], [5.09, 0.82, 45.58], [0.22, 0.82, 45.58], [2.93, 0.83, 45.58], [5.09, 15.65, 44.3], [1.57, 15.65, 43.53], [5.09, 15.65, 42.25], [1.57, 0.82, 42.25], [3.73, 0.82, 42.25], [6.44, 0.83, 42.25], [1.57, 15.65, 40.98], [5.08, 15.65, 40.21], [1.57, 15.62, 38.93], [5.09, 0.83, 38.95], [0.21, 0.81, 38.92], [2.93, 0.82, 38.92], [5.08, 15.62, 37.69], [1.59, 15.55, 36.91], [5.1, 15.62, 35.7], [1.59, 0.67, 35.59], [3.78, 0.75, 35.5], [6.44, 0.74, 35.56], [1.57, 15.62, 34.3], [5.08, 2.47, 53.53], [1.57, 2.47, 52.16], [5.08, 4.12, 52.39], [0.29, 4.12, 52.39], [2.85, 4.12, 52.39], [5.09, 2.47, 50.97], [1.57, 2.47, 50.16], [5.08, 2.47, 48.94], [1.57, 4.12, 48.87], [3.72, 4.12, 48.9], [6.45, 4.12, 48.89], [1.57, 2.47, 47.63], [5.08, 2.47, 46.86], [1.58, 2.47, 45.58], [5.09, 4.12, 45.58], [0.22, 4.11, 45.58], [2.93, 4.13, 45.58], [5.09, 2.47, 44.3], [1.57, 2.47, 43.53], [5.09, 2.47, 42.25], [1.57, 4.12, 42.25], [3.73, 4.11, 42.25], [6.44, 4.13, 42.25], [1.57, 2.47, 40.98], [5.08, 2.47, 40.21], [1.57, 2.45, 38.92], [5.09, 4.12, 38.91], [0.22, 4.12, 38.88], [2.92, 4.12, 38.88], [5.09, 2.46, 37.61], [1.59, 2.4, 36.84], [5.12, 2.44, 35.55], [1.6, 4.12, 35.67], [3.74, 4.11, 35.5], [6.48, 4.13, 35.52], [1.57, 2.41, 34.33]], "largest_force_eV_per_A": 0.026}, "notes_on_the_results": {"warnings": ["Alone, the slab of PdSe has states deep in its gap, as a face that isn't fully reconstructed does. Its bare levels, the dipole and the work may therefore be far from a real surface's, and so may the line-up where the crystals hardly bond.", "The slab of SnO₂ carries a field, by which its levels are put 0.19 eV lower at the interface than in its middle. The values are less sure for that.", "The joined cell has next to no gap in r²SCAN, so the offsets depend on how the states there are filled.", "The joined cell has rearranged, moving an atom of Pd in PdSe by 2.1 Å, and another search could end elsewhere.", "Alone, the slab of PdSe has rearranged, moving an atom of Pd by 2.1 Å, much as in the joined cell. Its bare levels are that slab's, and the work is measured against it.", "The comparison with measurements had each search's own bare slabs and joined cell, so it doesn't test a work that is found this way."]}, "run_times": ["structure search with the learned potential PET-MAD and D3 (324 atoms): 997 s on 16 vCPUs (AMD EPYC).", "r²SCAN+rVV10 potentials and edges of a bulk crystal in our DFT code, 2 runs (6 to 48 atoms): 6 to 15 s each on 16 vCPUs (AMD EPYC, Intel Xeon).", "HSE06 band edges of a bulk crystal in our DFT code (48 atoms): 32 s on 60 vCPUs (AMD EPYC).", "HSE06 band edges of a bulk crystal in our DFT code (6 atoms): 5 s on 16 vCPUs (AMD EPYC).", "r²SCAN+rVV10 relaxation of a slab in our DFT code, 4 runs (144 to 324 atoms): 388 to 4,424 s each on 16 vCPUs (Intel Xeon).", "r²SCAN+rVV10 single point of a slab in our DFT code (324 atoms): 840 s on 60 vCPUs (Intel Xeon).", "r²SCAN+rVV10 single point of a slab in our DFT code, 2 runs (144 to 180 atoms): 344 to 391 s each on 16 vCPUs (Intel Xeon).", "r²SCAN+rVV10 single point of the table's slab in our DFT code (144 atoms): 312 s on 16 vCPUs (AMD EPYC).", "r²SCAN+rVV10 single point of a slab in our DFT code, 2 runs (324 atoms): 456 to 574 s each on 60 vCPUs (AMD EPYC, Intel Xeon).", "r²SCAN+rVV10 single point of a slab in our DFT code, 2 runs (144 to 180 atoms): 178 to 397 s each on 16 vCPUs (Intel Xeon).", "potentials and band edges of a bulk crystal in our DFT code, in r²SCAN+rVV10, 2 runs (6 to 48 atoms): 7 to 17 s each on 16 vCPUs (AMD EPYC).", "search of a film's placings with the learned potential PET-MAD and D3 (324 atoms): 109 s on 16 vCPUs (Intel Xeon).", "r²SCAN+rVV10 relaxation of a slab in our DFT code (324 atoms): 1,991 s on 32 vCPUs (Intel Xeon).", "HSE06 band edges of PdSe, at listed points and over the zone, in our DFT code (48 atoms): 74 s on 16 vCPUs (AMD EPYC).", "HSE06 band edges of SnO₂, at listed points and over the zone, in our DFT code (6 atoms): 7 s on 16 vCPUs (AMD EPYC)."]}